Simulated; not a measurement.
{"reaction": "VOCl3 + Al(CH3)3 → VO(CH3)Cl2 + Al(CH3)2Cl", "what": "Exchange of ligands in the gas: Cl on V changes places with CH3 on the Al of Al(CH3)3.", "about": "One reaction of two uncharged molecules in the gas. The first is a precursor for atomic layer or chemical vapour deposition, a fragment of one or the product of its earlier exchanges, and the other a co-reactant, etchant, by-product or radical that it may meet. Such reactions run where doses overlap, and are only analogues of those on a surface. The reaction was listed by rule, so the same pair may react faster in another way, and its molecules may never have been made. Each is taken as a monomer, though some, such as BH3 and many of Al's, dimerise. Formulas show which atoms are joined, and no multiple bonds.", "method": {"program": "PySCF 2.15.1, in Gaussian basis sets with density fitting. Elements beyond Kr have scalar-relativistic core potentials, and lighter ones no relativity.", "search": "The learned potential OrbMol-v2 searched each molecule's shapes, conformers and spins. It sought the path from random guesses with the bonds half made, and by drawing the free molecules together, and followed each saddle down on both sides. Isomers of one complex are taken to interconvert freely.", "structures": "The lowest few forms of each molecule and the lowest path's saddles were relaxed in ωB97X-D3(BJ), in def2-TZVP with def2-SVP on C and H. So were that path's intermediates, and the reactants' complex and the deepest one where the potential binds them by over 34 kJ/mol, in one whole spin. That functional also gave the harmonic vibrations (by finite differences), the dipoles, the Mayer bond orders and the Hirshfeld charges, whose free atoms are spherical, spin-restricted Hartree–Fock ones.", "energies": "Single points on those structures in def2-TZVPD, with no counterpoise correction. ωB97M-V is the main method, and each molecule has the spin that is lowest in it. Open shells are unrestricted, and so is a singlet saddle, pair's complex or molecule with a partly filled d shell, where ωB97X-D3(BJ) finds that lower. Those states were tested for stability only in that functional, from which the others start. The d⁰ molecules of Cr, Ru and Os were tested too, unless a doubt says otherwise, but are taken as open shells only where all four functionals prefer that by 8 kJ/mol or more, since exact exchange favours it. Other singlet molecules are restricted and untested. r²SCAN has no exact exchange, and usually puts barriers too low. Spin–orbit coupling is left out, but for the levels of free O, OH and halogen atoms, which are from separate first-order PBE0 runs in our DFT code.", "CCSD(T)": "On restricted Hartree–Fock orbitals with a frozen core, in def2-TZVPP, plus MP2's change on going to def2-QZVPP. It isn't extrapolated to a complete basis. Transition metals' outer s and p shells, and the d shells of Ga to Br and In to I, are correlated in these valence bases with no counterpoise correction, which overbinds their saddles and complexes (by up to 26 kJ/mol, or 39%, in a few tests in MP2).", "thermal_terms": "Ideal gases at 1 bar, of rigid rotors with unscaled harmonic vibrations, each in one conformer. The entropy of modes under about 100 cm⁻¹ is damped by Grimme's formula. All the methods share these terms.", "rates": "Transition-state theory from the free reactants over each saddle, with Eckart's tunnelling. That is in series with their meeting, as hard spheres 5 Å across, and with the products' parting, by detailed balance with such a meeting (or for a single product, with its falling apart at kT/h). They're forward rates, in the limit of high pressure, with any complex in a steady state. An error of 10 kJ/mol changes one eightfold at 300 °C. The shared entropies' error can be tenfold too, and isn't in the spread."}, "known_errors": ["Against measurements on small molecules, ωB97M-V missed three of our five marks. Its reaction enthalpies are off by 7 kJ/mol on average (8%) in 27 cases with no transition metal, which passed, and by 20 (24%) in 14 with one, which missed. Its 16 rates of abstraction are off threefold on average, which passed. Its 12 other rates are off twentyfold, and their changes between like cases by 106%, which missed. The worst are its only two of transition metals: Ti(NMe2)4 with NH3 is ten million times too slow, for no known reason, and Fe(CO)4 with H2, which changes spin, 20,000 times too fast. Its 20 activation energies are off by 7 kJ/mol (42%), which missed. In that order CCSD(T), which lacks that Ti case, is off by 6%, 16%, elevenfold, eightfold and 21%. Four more cases have no calculated rate. Nearly all the rates are of silanes and germanes, and none is of Mo, W, Ru, Rh or Ir, nor of an exchange between centres, a silylation, an addition to an oxo or a transfer of O.", "In 47 random cases with a rate, most of them small, a separate search from other random starts gave one over ten times higher in 1 (2%), by 300,000 times, and over ten times lower in 2.", "DFT refines only the potential's lowest saddle for a stage, unless that fails. "], "molecules": {"VOCl3": {"spin": "singlet", "reacting_bonds": ["V–Cl 2.12 Å, order 1.12"], "charges_e": ["V +0.45"], "dipole_D": 0.34, "symmetry_number": 3}, "Al(CH3)3": {"spin": "singlet", "reacting_bonds": ["Al–C 1.96 Å, order 1.05"], "dipole_D": 0.01, "symmetry_number": 6}, "VO(CH3)Cl2": {"spin": "singlet", "reacting_bonds": ["V–C 1.98 Å, order 1.15"], "charges_e": ["V +0.47"], "dipole_D": 2.08, "symmetry_number": 1}, "Al(CH3)2Cl": {"spin": "singlet", "reacting_bonds": ["Al–Cl 2.11 Å, order 1.14"], "charges_e": ["Al +0.58"], "dipole_D": 2.18, "symmetry_number": 2}}, "reaction_enthalpy_at_298_K_kJ_mol": {"ωB97M-V": -61.4, "PW6B95-D3(BJ)": -52.2, "PBE0-D3(BJ)": -50.6, "r²SCAN-D4": -43.0, "CCSD(T)": -56.5, "range": "18.4 kJ/mol, 35% of their mean size", "signs": "agree"}, "of_which_zero_point_kJ_mol": 1.6, "reaction_entropy_at_298_K_J_mol_K": 14.2, "ωB97M-V_reaction_free_energy_at_1_bar_kJ_mol": {"100 °C": -67.0, "200 °C": -68.9, "300 °C": -70.9, "400 °C": -72.9}, "paths": [{"whole_spin": "singlet", "tries": 128, "path": "The lowest found. A lower one may exist.", "stages": [{"imaginary_mode_cm-1": "126i", "enthalpy_over_the_free_reactants_at_298_K_kJ_mol": {"ωB97M-V": -8.3, "PW6B95-D3(BJ)": -23.0, "PBE0-D3(BJ)": -18.8, "r²SCAN-D4": -28.6, "CCSD(T)": -7.6, "range": "21.0 kJ/mol, 122% of their mean size", "signs": "agree"}, "of_which_zero_point_kJ_mol": 6.1, "entropy_at_298_K_J_mol_K": -183.6, "parting": ["V–Cl 2.13 Å, order 1.17", "Al–C 2.01 Å, order 0.86"], "forming": ["V–C 2.92 Å, order 0.23", "Al–Cl 3.74 Å, order 0.00"], "other_bonds_between_the_two": ["O–Al 2.04 Å, order 0.33"], "charge_on_the_first_reactants_atoms_e": 0.12, "structure_Å": "V 0.00 0.00 0.00; Cl -0.57 1.19 1.67; Cl 1.98 0.68 -0.31; Cl -0.81 0.27 -1.95; O 0.16 -1.51 0.39; Al -1.63 -2.32 0.93; C -1.43 -2.41 2.87; H -0.63 -3.11 3.17; H -1.20 -1.44 3.32; H -2.36 -2.78 3.34; C -1.70 -3.91 -0.21; H -1.50 -3.67 -1.27; H -2.69 -4.38 -0.17; H -0.96 -4.67 0.10; C -2.79 -0.83 0.23; H -3.64 -1.06 0.91; H -2.69 0.26 0.29; H -3.11 -1.08 -0.80"}, {"saddle_between": "an intermediate that of the reacting bonds has only the old V–Cl and the new V–C and the products' complex, by descents in DFT", "imaginary_mode_cm-1": "74i", "enthalpy_over_the_free_reactants_at_298_K_kJ_mol": {"ωB97M-V": -31.3, "PW6B95-D3(BJ)": -37.3, "PBE0-D3(BJ)": -29.4, "r²SCAN-D4": -27.7, "CCSD(T)": -24.5, "range": "12.8 kJ/mol, 43% of their mean size", "signs": "agree"}, "of_which_zero_point_kJ_mol": 10.4, "entropy_at_298_K_J_mol_K": -194.5, "parting": ["V–Cl 2.24 Å, order 1.04", "Al–C 2.94 Å, order 0.09"], "forming": ["V–C 2.10 Å, order 1.03", "Al–Cl 3.25 Å, order 0.05"], "other_bonds_between_the_two": ["O–Al 1.81 Å, order 0.72"], "charge_on_the_first_reactants_atoms_e": -0.3, "structure_Å": "V 0.00 0.00 0.00; Cl -0.55 -0.54 2.11; Cl -0.38 0.81 -2.00; Cl 0.90 1.85 0.70; O 0.94 -1.30 -0.30; Al 0.11 -2.89 -0.04; C -0.69 -3.60 -1.65; H -1.72 -3.94 -1.47; H -0.70 -2.86 -2.47; H -0.12 -4.48 -2.00; C 0.50 -3.78 1.63; H 0.92 -4.78 1.45; H 1.20 -3.20 2.25; H -0.42 -3.91 2.22; C -1.93 -0.78 -0.28; H -2.09 -1.03 -1.33; H -2.55 0.08 0.01; H -2.17 -1.62 0.39"}], "lowest_complexes_found": [{"what": "the products' complex", "enthalpy_over_the_free_reactants_at_298_K_kJ_mol": {"ωB97M-V": -119.9, "PW6B95-D3(BJ)": -117.7, "PBE0-D3(BJ)": -113.6, "r²SCAN-D4": -111.6, "range": "8.3 kJ/mol, 7% of their mean size", "signs": "agree"}, "entropy_at_298_K_J_mol_K": -159.7, "parting": ["V–Cl 3.63 Å, order 0.06", "Al–C 3.82 Å, order 0.00"], "forming": ["V–C 1.96 Å, order 1.17", "Al–Cl 2.17 Å, order 0.98"], "other_bonds_between_the_two": ["O–Al 2.01 Å, order 0.38"], "charge_on_the_first_reactants_atoms_e": -0.12}, {"what": "a partly reacted form", "enthalpy_over_the_free_reactants_at_298_K_kJ_mol": {"ωB97M-V": -34.5, "PW6B95-D3(BJ)": -44.6, "PBE0-D3(BJ)": -39.8, "r²SCAN-D4": -41.3, "range": "10.1 kJ/mol, 25% of their mean size", "signs": "agree"}, "entropy_at_298_K_J_mol_K": -191.1, "parting": ["V–Cl 2.20 Å, order 1.10", "Al–C 2.27 Å, order 0.33"], "forming": ["V–C 2.18 Å, order 0.88", "Al–Cl 3.66 Å, order 0.00"], "other_bonds_between_the_two": ["V–Al 2.75 Å, order 0.14", "O–Al 1.88 Å, order 0.57"], "charge_on_the_first_reactants_atoms_e": -0.21}]}], "rates": {"°C": [100, 200, 300, 400], "log10_rate_constant_cm3_per_molecule_and_s": {"ωB97M-V": [-14.8, -14.9, -14.9, -14.8], "PW6B95-D3(BJ)": [-12.8, -13.3, -13.6, -13.8], "PBE0-D3(BJ)": [-13.4, -13.8, -14.0, -14.2], "r²SCAN-D4": [-12.8, -13.4, -13.7, -13.9], "CCSD(T)": [-14.9, -15.0, -15.0, -14.9], "range": [2.1, 1.7, 1.4, 1.1]}, "ωB97M-V_log10_chance_per_collision": [-5.3, -5.4, -5.5, -5.5], "ωB97M-V_limited_at_300_°C_by": "a saddle", "ωB97M-V_tunnelling_factor_at_the_highest_saddle": [1.0, 1.0, 1.0, 1.0]}, "doubts": ["Some of these results are doubtful; see the notes after them."], "notes_on_the_results": {"doubts": ["DFT didn't confirm the potential's lowest saddle for a stage of the singlet path, so the one given is from its next, which was up to 39 kJ/mol higher.", "Its highest saddle lies below the free reactants in electronic energy, where transition-state theory overstates the rate. No barrier was sought on the way into the complex before it."]}, "run_times": ["search over shapes, conformers and spins, with the learned potential OrbMol-v2, 4 runs (5 to 13 atoms): 15 to 28 s each on 4 vCPUs (AMD EPYC, Intel Xeon).", "ωB97X-D3(BJ) relaxations and vibrations, and single points in four functionals, in PySCF, 2 runs (5 to 8 atoms): 162 to 289 s each on 8 vCPUs (AMD EPYC).", "ωB97X-D3(BJ) relaxations and vibrations, and single points in four functionals, in PySCF, 2 runs (10 to 13 atoms): 141 to 320 s each on 4 vCPUs (AMD EPYC).", "search for a reaction's path, with the learned potential OrbMol-v2, 2 runs (18 atoms): 405 to 610 s each on 16 vCPUs (AMD EPYC).", "ωB97X-D3(BJ) saddle search and vibrations, and single points in four functionals, in PySCF, 2 runs (18 atoms): 2,854 to 4,406 s each on 16 vCPUs (AMD EPYC, Intel Xeon).", "ωB97X-D3(BJ) relaxation of a complex, its vibrations, and single points in four functionals, in PySCF, 2 runs (18 atoms): 1,801 to 2,087 s each on 16 vCPUs (AMD EPYC, Intel Xeon).", "CCSD(T) in a triple-zeta basis, and MP2 in that and a quadruple-zeta one, in PySCF, 2 runs (18 atoms): 8,743 to 12,412 s each on 32 vCPUs (AMD EPYC).", "CCSD(T) in a triple-zeta basis, and MP2 in that and a quadruple-zeta one, in PySCF, 4 runs (5 to 13 atoms): 167 to 857 s each on 8 vCPUs (AMD EPYC, Intel Xeon)."]}